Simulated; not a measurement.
{"series": "Ordered monolayers: R = butyl; bare monoclinic HfO₂(-111); 4.58 molecules per nm²", "what_changes": "the head", "about": "These values are gathered from the members' own records, and the series may have further members that aren't given here. A pair of members is compared in the methods that have both. The methods disagree on it if two put it in opposite orders, each by more than any stated margin, and it's otherwise too close to tell if one is within that margin. Signs are counted likewise. A percentage is null where the mean size is within the margin. Agreement between methods doesn't show that they're right.", "quantities": [{"quantity": "the energy of the equation, per molecule, in eV", "methods_and_checks": ["Plane-wave PAW DFT in VASP 6.6.1, at 0 K with no vibrations. rev-vdW-DF2 relaxed the structures, and r²SCAN+rVV10, optB88-vdW and BEEF-vdW are single points on those. These calculations missed our marks against measured monolayers, as their changes of work function are off by 69 to 87%, mostly too negative, and their energies are unchecked. A second, harder search of 55 random layers found a packing over 0.1 eV lower for 3 of them, by up to 0.3 eV (16%). It moved their changes of work function, which depend strongly on the packing, by about 0.14 eV (12%) on average, and by up to 1.6 eV."], "members": [{"member": "R–COOH → RCOO* + H*", "rev-vdW-DF2": -2.29, "r²SCAN+rVV10": -2.51, "optB88-vdW": -2.53, "BEEF-vdW": -1.82}, {"member": "R–NH₂ → RNH₂*", "rev-vdW-DF2": -1.37, "r²SCAN+rVV10": -1.49, "optB88-vdW": -1.54, "BEEF-vdW": -0.97}, {"member": "R–OH → RO* + H*", "note": "Protons moved as it relaxed. In each cell the molecules have given 1 to the face, where by the equation they give 2. The values are of the relaxed structure.", "rev-vdW-DF2": -1.69, "r²SCAN+rVV10": -1.85, "optB88-vdW": -1.88, "BEEF-vdW": -1.23}, {"member": "R–PO(OH)₂ → RPO₃H* + H*", "note": "A proton has passed between the cell's heads, which hold 0 and 2 acidic H, so the equation gives only their average form.", "rev-vdW-DF2": -2.98, "r²SCAN+rVV10": -3.28, "optB88-vdW": -3.23, "BEEF-vdW": -2.3}, {"member": "R–SH → RS* + H*", "note": "Protons moved as it relaxed. In each cell the molecules have given 1 to the face, where by the equation they give 2. The values are of the relaxed structure.", "rev-vdW-DF2": -1.42, "r²SCAN+rVV10": -1.58, "optB88-vdW": -1.59, "BEEF-vdW": -0.93}, {"member": "R–SO₃H → RSO₃* + H*", "rev-vdW-DF2": -2.59, "r²SCAN+rVV10": -2.91, "optB88-vdW": -2.84, "BEEF-vdW": -2.05}], "agreement": {"margin": 0.1, "all methods": {"on_each_member's_sign": {"agree": 6, "disagree": 0}, "on_each_pair's_order": {"agree": 14, "disagree": 0, "too_close_to_tell": 1}}, "r²SCAN+rVV10 against rev-vdW-DF2": {"on_each_member's_sign": {"agree": 6, "disagree": 0}, "on_each_pair's_order": {"agree": 14, "disagree": 0, "too_close_to_tell": 1}, "mean_difference": -0.213, "mean_absolute_difference_as_percent_of_the_mean_size": 10.4, "mean_absolute_difference_in_changes_between_members_as_percent_of_their_mean_size": 12.2}, "optB88-vdW against rev-vdW-DF2": {"on_each_member's_sign": {"agree": 6, "disagree": 0}, "on_each_pair's_order": {"agree": 14, "disagree": 0, "too_close_to_tell": 1}, "mean_difference": -0.212, "mean_absolute_difference_as_percent_of_the_mean_size": 10.3, "mean_absolute_difference_in_changes_between_members_as_percent_of_their_mean_size": 5.7}, "BEEF-vdW against rev-vdW-DF2": {"on_each_member's_sign": {"agree": 6, "disagree": 0}, "on_each_pair's_order": {"agree": 14, "disagree": 0, "too_close_to_tell": 1}, "mean_difference": 0.507, "mean_absolute_difference_as_percent_of_the_mean_size": 24.6, "mean_absolute_difference_in_changes_between_members_as_percent_of_their_mean_size": 13.7}}}, {"quantity": "the change of work function, in eV", "methods_and_checks": ["Plane-wave PAW DFT in VASP 6.6.1, at 0 K with no vibrations. rev-vdW-DF2 relaxed the structures, and r²SCAN+rVV10, optB88-vdW and BEEF-vdW are single points on those. These calculations missed our marks against measured monolayers, as their changes of work function are off by 69 to 87%, mostly too negative, and their energies are unchecked. A second, harder search of 55 random layers found a packing over 0.1 eV lower for 3 of them, by up to 0.3 eV (16%). It moved their changes of work function, which depend strongly on the packing, by about 0.14 eV (12%) on average, and by up to 1.6 eV."], "members": [{"member": "R–COOH → RCOO* + H*", "rev-vdW-DF2": -1.56, "r²SCAN+rVV10": -1.54, "optB88-vdW": -1.54, "BEEF-vdW": -1.43}, {"member": "R–NH₂ → RNH₂*", "rev-vdW-DF2": -2.66, "r²SCAN+rVV10": -2.68, "optB88-vdW": -2.67, "BEEF-vdW": -2.63}, {"member": "R–OH → RO* + H*", "note": "Protons moved as it relaxed. In each cell the molecules have given 1 to the face, where by the equation they give 2. The values are of the relaxed structure.", "rev-vdW-DF2": -1.55, "r²SCAN+rVV10": -1.52, "optB88-vdW": -1.55, "BEEF-vdW": -1.47}, {"member": "R–PO(OH)₂ → RPO₃H* + H*", "note": "A proton has passed between the cell's heads, which hold 0 and 2 acidic H, so the equation gives only their average form.", "rev-vdW-DF2": -1.43, "r²SCAN+rVV10": -1.39, "optB88-vdW": -1.43, "BEEF-vdW": -1.32}, {"member": "R–SH → RS* + H*", "note": "Protons moved as it relaxed. In each cell the molecules have given 1 to the face, where by the equation they give 2. The values are of the relaxed structure.", "rev-vdW-DF2": -0.75, "r²SCAN+rVV10": -0.71, "optB88-vdW": -0.74, "BEEF-vdW": -0.68}, {"member": "R–SO₃H → RSO₃* + H*", "rev-vdW-DF2": -1.13, "r²SCAN+rVV10": -1.06, "optB88-vdW": -1.12, "BEEF-vdW": -0.98}], "agreement": {"margin": 0.3, "all methods": {"on_each_member's_sign": {"agree": 6, "disagree": 0}, "on_each_pair's_order": {"agree": 10, "disagree": 0, "too_close_to_tell": 5}}, "r²SCAN+rVV10 against rev-vdW-DF2": {"on_each_member's_sign": {"agree": 6, "disagree": 0}, "on_each_pair's_order": {"agree": 11, "disagree": 0, "too_close_to_tell": 4}, "mean_difference": 0.03, "mean_absolute_difference_as_percent_of_the_mean_size": 2.4, "mean_absolute_difference_in_changes_between_members_as_percent_of_their_mean_size": 4.7}, "optB88-vdW against rev-vdW-DF2": {"on_each_member's_sign": {"agree": 6, "disagree": 0}, "on_each_pair's_order": {"agree": 11, "disagree": 0, "too_close_to_tell": 4}, "mean_difference": 0.005, "mean_absolute_difference_as_percent_of_the_mean_size": 0.6, "mean_absolute_difference_in_changes_between_members_as_percent_of_their_mean_size": 1.7}, "BEEF-vdW against rev-vdW-DF2": {"on_each_member's_sign": {"agree": 6, "disagree": 0}, "on_each_pair's_order": {"agree": 10, "disagree": 0, "too_close_to_tell": 5}, "mean_difference": 0.095, "mean_absolute_difference_as_percent_of_the_mean_size": 6.3, "mean_absolute_difference_in_changes_between_members_as_percent_of_their_mean_size": 7.4}}}]}